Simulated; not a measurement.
{"formula": "Sr2Ti4O9F2", "space_group": "C2/m", "property": "phonon spectrum", "method": {"name": "harmonic phonons by finite displacements in r²SCAN", "program": "The DFT code for the forces and phonopy 4.13 for the interpolation, with our own scripts for the force constants and sums", "known_error": "In our tests of r²SCAN on insulators without moments, the highest optical frequency at Γ, without any longitudinal shift, was typically 1.3% from the measured one (91 crystals) and the entropy at 298 K 1.2% (62), with nine in ten within about 6 and 4%, but one soft polar mode was 30% too low."}, "notes": ["The force constants are from frozen waves at 6 distinct wavevectors, on a superlattice that is at least 7 Å across.", "The LO–TO splitting is from Born charges and ε∞ found by perturbation theory with r²SCAN.", "The optical frequencies at Γ are without the shift of the longitudinal modes.", "On a superlattice under 10 Å across the displacements may be off by 5% or more, since it has few of the long waves on which they rest.", "The sums over the modes are given whether or not the crystal survives to each temperature, and leave out anharmonicity and thermal expansion.", "An instability between the calculated wavevectors could be missed, as could a weak one to a uniform strain.", "The Debye temperature is that of a Debye spectrum with the same mean frequency, and can lie far from the usual one, which rests on the sound waves.", "The dispersion's lines are in the reciprocal axes of the conventional cell, and run from Γ up to the wave that doubles the primitive cell. A point with * is interpolated, which is least sure for the lowest branches, and can make a real mode imaginary. At ζ = 0 the longitudinal modes have their shift for that direction. On a superlattice under 10 Å across, a low mode with * can be off by half or more, as one was in our test of HfVGe.", "Wavevectors q are in the reciprocal axes of the conventional cell.", "The remaining notes are on the crystal's structure and ground state.", "In a wide-gap oxide of Ti, V, Nb, Ta, Mo or W, the gap in r²SCAN is typically 0 to 15% below the measured edge of absorption, by our tests."], "values": {"has_imaginary_modes": false, "highest_frequency_cm-1": 947, "optical_frequencies_at_gamma_cm-1": [78, 89, 103, 107, 107, 130, 138, 154, 165, 167, 178, 192, 200, 211, 226, 232, 239, 250, 261, 266, 275, 282, 283, 288, 293, 295, 299, 309, 332, 348, 375, 387, 428, 433, 437, 451, 462, 485, 507, 537, 554, 568, 593, 596, 681, 752, 813, 903], "highest_longitudinal_frequency_at_gamma_cm-1": 947, "frequencies_at_zone_boundary_cm-1": {"q = (1, 0, 0)": [53, 72, 84, 85, 93, 109, 113, 115, 117, 140, 166, 175, 175, 180, 195, 208, 211, 211, 244, 245, 263, 263, 264, 271, 278, 280, 281, 287, 298, 300, 311, 355, 359, 385, 391, 425, 437, 443, 446, 474, 489, 496, 558, 591, 599, 604, 627, 673, 825, 865, 884], "q = (1/2, 1/2, 0)": [58, 77, 82, 96, 114, 129, 133, 140, 147, 154, 159, 178, 187, 211, 214, 229, 230, 239, 240, 257, 258, 270, 287, 296, 302, 334, 335, 346, 366, 366, 377, 387, 394, 395, 410, 415, 472, 476, 495, 497, 512, 524, 550, 597, 639, 651, 661, 770, 806, 845, 871], "q = (1, 0, 1/2)": [58, 72, 73, 77, 83, 87, 109, 130, 139, 141, 168, 172, 175, 178, 189, 195, 195, 233, 244, 250, 253, 254, 267, 273, 284, 287, 288, 289, 308, 309, 319, 332, 350, 367, 433, 436, 440, 441, 478, 484, 493, 495, 516, 583, 592, 598, 676, 728, 738, 826, 946], "q = (0, 0, 1/2)": [62, 65, 82, 89, 91, 99, 107, 111, 115, 137, 150, 166, 169, 171, 182, 187, 199, 209, 246, 253, 255, 263, 264, 270, 281, 284, 292, 293, 294, 309, 310, 359, 381, 383, 393, 430, 430, 448, 463, 477, 481, 493, 535, 567, 592, 597, 672, 718, 801, 870, 883], "q = (1/2, 1/2, 1/2)": [65, 70, 85, 95, 99, 126, 134, 136, 147, 161, 169, 184, 188, 198, 215, 217, 232, 233, 252, 265, 269, 270, 278, 279, 315, 325, 348, 352, 360, 369, 376, 388, 388, 405, 411, 428, 461, 467, 477, 496, 516, 538, 562, 594, 637, 647, 668, 768, 800, 850, 870]}, "dispersion_cm-1": {"(ζ, 0, 0)": {"ζ = 0": [0, 0, 0, 79, 89, 103, 107, 108, 130, 138, 154, 167, 172, 178, 192, 200, 221, 232, 234, 239, 250, 261, 268, 275, 283, 288, 293, 295, 299, 309, 318, 332, 348, 387, 428, 433, 436, 451, 462, 485, 507, 534, 550, 554, 593, 596, 660, 681, 802, 813, 929], "ζ = 1/2*": [51, 60, 71, 88, 96, 103, 110, 120, 131, 135, 142, 169, 173, 185, 192, 206, 208, 215, 234, 239, 256, 262, 263, 271, 273, 282, 288, 295, 302, 310, 325, 347, 358, 376, 413, 433, 434, 446, 474, 483, 489, 504, 556, 573, 592, 598, 645, 679, 813, 834, 913], "ζ = 1": [53, 72, 84, 85, 93, 109, 113, 115, 117, 140, 166, 175, 175, 180, 195, 208, 211, 211, 244, 245, 263, 263, 264, 271, 278, 280, 281, 287, 298, 300, 311, 355, 359, 385, 391, 425, 437, 443, 446, 474, 489, 496, 558, 591, 599, 604, 627, 673, 825, 865, 884]}, "(0, ζ, 0)": {"ζ = 0": [0, 0, 0, 78, 89, 103, 107, 111, 130, 138, 154, 165, 167, 190, 192, 203, 211, 226, 232, 239, 250, 266, 267, 282, 283, 288, 293, 295, 299, 303, 332, 348, 374, 375, 387, 428, 433, 437, 462, 485, 507, 537, 554, 568, 593, 596, 681, 752, 794, 813, 903], "ζ = 1/2*": [64, 79, 82, 86, 118, 126, 130, 146, 151, 158, 161, 182, 186, 206, 213, 219, 233, 238, 241, 257, 264, 266, 284, 293, 304, 332, 338, 351, 356, 366, 375, 393, 393, 407, 409, 429, 457, 475, 475, 495, 510, 541, 549, 596, 638, 652, 659, 770, 806, 848, 869], "ζ = 1": [53, 72, 84, 85, 93, 109, 113, 115, 117, 140, 166, 175, 175, 180, 195, 208, 211, 211, 244, 245, 263, 263, 264, 271, 278, 280, 281, 287, 298, 300, 311, 355, 359, 385, 391, 425, 437, 443, 446, 474, 489, 496, 558, 591, 599, 604, 627, 673, 825, 865, 884]}, "(0, 0, ζ)": {"ζ = 0": [0, 0, 0, 89, 95, 103, 107, 116, 130, 138, 154, 166, 167, 178, 192, 200, 212, 232, 234, 239, 250, 261, 267, 275, 283, 288, 292, 293, 299, 309, 317, 332, 349, 387, 428, 433, 435, 439, 451, 462, 485, 507, 552, 554, 593, 596, 681, 709, 813, 843, 903], "ζ = 1/4*": [34, 49, 62, 92, 95, 96, 104, 112, 130, 133, 144, 165, 174, 174, 188, 200, 204, 224, 240, 246, 251, 262, 262, 272, 281, 283, 289, 296, 299, 309, 318, 341, 362, 386, 414, 429, 433, 450, 454, 468, 485, 501, 541, 564, 593, 597, 676, 714, 806, 855, 896], "ζ = 1/2": [62, 65, 82, 89, 91, 99, 107, 111, 115, 137, 150, 166, 169, 171, 182, 187, 199, 209, 246, 253, 255, 263, 264, 270, 281, 284, 292, 293, 294, 309, 310, 359, 381, 383, 393, 430, 430, 448, 463, 477, 481, 493, 535, 567, 592, 597, 672, 718, 801, 870, 883]}}, "density_of_states": {"bin_width_cm-1": 50, "percent_of_modes": [0, 8, 10, 8, 11, 13, 8, 8, 6, 6, 4, 4, 3, 2, 1, 1, 3, 2, 1]}, "mean_frequency_cm-1": 346, "mean_frequency_by_element_cm-1": {"Sr": 118, "Ti": 324, "O": 426, "F": 260}, "debye_temperature_of_the_mean_frequency_K": 664, "widest_gap_cm-1": 0, "zero_point_energy_meV_per_atom": 64.4, "vibrational_free_energy_meV_per_atom": {"50 K": 64, "100 K": 63, "200 K": 53, "298 K": 36, "600 K": -54, "1000 K": -228}, "vibrational_entropy_J_per_K_mol_atoms": {"50 K": 1.3, "100 K": 5.1, "200 K": 13.3, "298 K": 20.4, "600 K": 35.4, "1000 K": 47.6}, "isochoric_heat_capacity_J_per_K_mol_atoms": {"50 K": 3.0, "100 K": 8.3, "200 K": 15.7, "298 K": 19.4, "600 K": 23.2, "1000 K": 24.3}, "isochoric_specific_heat_at_298_K_J_per_g_K": 0.601, "mean_on_site_force_constant_N_per_m": {"Sr": 93, "Ti": 381, "O": 214, "F": 82}, "rms_displacement_along_one_axis_at_298_K_Å": {"Sr": 0.099, "Ti": 0.067, "O": 0.092, "F": 0.1}, "rms_displacement_along_one_axis_at_0_K_Å": {"Sr": 0.044, "Ti": 0.039, "O": 0.059, "F": 0.062}, "rms_displacement_by_axis_at_298_K_Å": {"Sr": {"a": 0.108, "b": 0.079, "c": 0.114}, "Ti": {"a": 0.069, "b": 0.063, "c": 0.071}, "O": {"a": 0.093, "b": 0.093, "c": 0.097}, "F": {"a": 0.109, "b": 0.094, "c": 0.097}}}, "structure": {"cell": {"a": 14.772, "b": 3.815, "c": 10.285, "beta": 133.86}, "sites": [["Sr", "4i", 0.4175, 0, 0.1476], ["Ti", "4i", 0.1168, 0, 0.544], ["Ti", "4i", 0.1624, 0, 0.2296], ["O", "2a", 0, 0, 0], ["O", "4i", 0.0639, 0, 0.6643], ["O", "4i", 0.1117, 0, 0.3421], ["O", "4i", 0.3042, 0, 0.7608], ["O", "4i", 0.3529, 0, 0.4364], ["F", "4i", 0.2084, 0, 0.0576]], "relaxed_in": "r²SCAN", "starting_structure": "a guess, made by putting other elements into another crystal's structure, and relaxing or resizing it with learned potentials"}, "ground_state": {"method": "r²SCAN", "program": "dft", "energy_above_hull_meV_per_atom": 2, "magnetic_order": "none"}, "notes_on_the_results": {"notes": ["The zone's boundary is listed only where a wave doubles the cell. The softest mode there has 72% of its kinetic energy on Sr and 18% on Ti, and moves the atoms mostly along c. Sr moves furthest.", "The spectrum has no gap wider than 6 cm⁻¹."]}, "run_times": {"this_property": ["r²SCAN single point (17 atoms, 96 k-points): 13 s on 4 vCPUs (AMD EPYC).", "r²SCAN single point, 146 runs: from 10 s (17 atoms, 96 k-points) to 44 s (34 atoms, 48 k-points) on 16 vCPUs (AMD EPYC), summing to 55 min.", "r²SCAN DFPT permittivity and Born charges with their ground state (17 atoms, 48 k-points, further k-points of its own for the field's response): 11 s on 16 vCPUs (AMD EPYC).", "phonopy, phonon spectrum and thermal properties from given force constants (17 atoms): 24 s on 4 vCPUs (Intel Xeon).", "phonopy, phonon density of states from given force constants (17 atoms): 11 s on 4 vCPUs (Intel Xeon).", "phonopy, phonon dispersion from given force constants (17 atoms): 2 s on 4 vCPUs (Intel Xeon).", "Together these used 15 vCPU-hours."]}}